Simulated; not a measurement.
{"material": "Pnma Ni₂Si(001) on P4₂/ncm AuI(001)", "family": "metals on semiconductors and insulators", "design": {"substrate": "AuI", "film": "Ni2Si", "fit": 1}, "method": "One abrupt interface between two stoichiometric slabs in vacuum, at 0 K, with the film strained to the substrate. Indices are on the axes of each space group's standard setting. Each crystal was relaxed beforehand in r²SCAN+rVV10 in VASP. The learned potential PET-MAD ranked its faces and endings, and with D3 chose the arrangement, and but for magnetic metals and some other magnets set the film's thinning and inner displacements and each slab's far face, which DFT holds as they are. r²SCAN+rVV10 in our DFT code (PAW, 480 eV, dipole correction) relaxed up to 6 Å on each side of the interface, and the same atoms of each slab alone, for up to three pairs of endings. The values are those of the pair with the highest work of separation less the cost of its two cuts, which is the potential's less what the bare slabs gain in DFT. Band edges are those of the unstrained bulk crystals in HSE06, plus any spin–orbit shift from r²SCAN in VASP, lined up by the atoms' potentials in each slab's middle, and followed to the interface along any field there.", "check_against_measurements": {"summary": "The barriers were compared with published measurements on 249 pairs, whatever face was measured and with a pair's two barriers related by its measured gap, and were 0.45 eV off for electrons and 0.53 for holes (root mean square), with the largest misses on wide gaps. Their differences between two substrates under one metal beat predicting none, though for electrons only narrowly without the gaps of over 5 eV, but those between two metals on one substrate didn't: they were 0.44 eV off against 0.38, though 70% of those measured at 0.2 eV or more had the right sign. The works were compared with those of 62 pairs, mostly from liquid drops on ceramics or glass and then raised by 28% (the median by which the solid metals' calculated surface energies exceed their liquids' measured surface tensions), and were 0.76 J/m² too high on average, most of all on nitrides, SiC and diamond, and their differences were worse than predicting none (1.04 against 0.54 J/m²). The dipole is unchecked. Where two metals' barriers were calculated to differ by 0.65 eV or more, the measured difference was typically a third of that, so a ranking of metals is the calculation's, and may not hold in real contacts. The 25 electron barriers that were calculated at 0.6 eV or less, with 1.5 eV or more for holes, were 0.5 eV too low on average. About a fifth of the library was added after this comparison: most of its magnets, ordered alloys and semimetals, every crystal of over 24 atoms, and those with Pr, Nd or a noble gas. Eleven electron barriers with those metals, seven of them Cr's, were then 0.77 eV off, or 0.43 without Cr on BN, which was 2.2 eV too low. Three more were stopped unfinished.", "properties": {"electron barrier": {"bar": "missed, with an error in a change of substrate of 0.63 eV, against a bar of 0.40 and 1.31 for predicting no change", "least_change_taken_as_resolved": "0.65 eV"}, "hole barrier": {"bar": "missed, with an error in a change of substrate of 0.80 eV, against a bar of 0.40 and 1.71 for predicting no change", "least_change_taken_as_resolved": "0.8 eV"}}, "failed": {"a barrier's change between two metals on one substrate": "an error of 0.44 eV, against a bar of 0.40 and 0.38 for predicting no change", "work of separation": "an error in a change of 1.04 J/m², against a bar of 0.45 and 0.54 for predicting no change"}}, "known_limit": "Against measurements of liquid metals on crystals with a gap, this method's works of separation did worse than predicting no change. They are those of ideal, clean faces, and can be many times the measured ones, above all on diamond, SiC and nitrides.", "warnings": ["Nothing tests how far the two crystals would react in time, or whether this interface could be grown. Other faces, endings or oxygen contents can give very different values."], "substrate": {"formula": "AuI", "space_group": "P4_2/ncm", "lattice_lengths_A": [4.278, 4.278, 13.999], "face": "(001)", "cells_in_the_ending": 1, "outer_planes_before_relaxing": "I, Au₂ at 2.1 Å", "on_the_relaxed_bare_face": "each element's outermost atom lies at a depth of 0.0 Å for I and 2.2 Å for Au", "hse06_gap_eV": 2.1, "r2scan_rvv10_gap_without_spin_orbit_coupling_eV": 1.67, "spin_orbit_coupling_included": true, "bare_ionisation_energy_eV": 5.13, "bare_electron_affinity_eV": 3.03}, "film": {"formula": "Ni2Si", "space_group": "Pnma", "lattice_lengths_A": [4.913, 3.698, 6.996], "face": "(001)", "cells_in_the_ending": 1, "outer_planes_before_relaxing": "Ni, Si at 0.6 Å, Ni at 1.0 Å, Ni at 1.9 Å", "on_the_relaxed_bare_face": "each element's outermost atom lies at a depth of 0.0 Å for Ni and 0.4 Å for Si", "note": "The lattice lengths are the unstrained crystal's, and the bare levels the strained film's.", "bare_work_function_eV": 4.8}, "fit": "6 cells of Ni₂Si(001) on 6 of AuI(001), with [1-10] along [110], in 109.8 Å² and 216 atoms; the film is strained by +3.9% and −3.1% in the plane and +0.1% along its normal", "values": {"electron_barrier_eV": 1.3, "hole_barrier_eV": 0.8, "work_of_separation_J_per_m2": 0.61, "shortest_distance_across_A": 2.56, "interface_dipole_eV": 0.47}, "standard_errors": {}, "definitions": {"electron_barrier_eV": "The substrate's conduction edge less the Fermi level.", "hole_barrier_eV": "The Fermi level less the substrate's valence edge.", "work_of_separation_J_per_m2": "The energy to part the interface into two relaxed slabs, with the film still strained.", "shortest_distance_across_A": "The shortest distance between an atom of the substrate and one of the film.", "interface_dipole_eV": "How far joining raises the film's levels against the substrate's, from where a common vacuum level puts them."}, "search": ["the learned potential PET-MAD, with D3's dispersion, relaxed 30 placings of 3 pairs of endings, and has a work of separation of 0.75 J/m² for this one", "AuI ends, before relaxing and in one cell of its face, in I, Au₂ at 2.1 Å", "Ni₂Si ends, before relaxing and in one cell of its face, in Ni, Si at 0.6 Å, Ni at 1.0 Å, Ni at 1.9 Å"], "other_endings": ["in the same DFT with Ni₂Si ending in Ni, Si at 0.4 Å, Ni at 1.0 Å, Ni at 1.6 Å, which ranks 0.14 J/m² behind: electron barrier 1.32 eV, hole barrier 0.78 eV, dipole +0.20 eV and work of separation 0.52 J/m², with a bare work function of 4.55 eV for Ni₂Si and Ni–I nearest across (its joined cell's furthest atom, of I, moved 0.70 Å)", "in the same DFT with Ni₂Si ending in Si, Ni at 0.4 Å, Ni at 1.2 Å, Si at 1.6 Å, which ranks 0.32 J/m² behind: electron barrier 1.30 eV, hole barrier 0.80 eV, dipole +0.62 eV and work of separation 0.37 J/m², with a bare work function of 4.95 eV for Ni₂Si and Ni–I nearest across (its joined cell's furthest atom, of Si, moved 0.93 Å)"], "bonding": "shortest distance across 2.56 Å (Ni–I, the film's atom first); contacts within 1.17 times their covalent radii and 0.7 Å of both atoms' shortest: Ni–I 8.2 per nm² at 2.56–2.89 Å", "structure": {"cell_A": [[4.278, 4.278, 0.0], [-12.833, 12.833, 0.0], [0.0, 0.0, 48.0]], "symbols": "I Au Au I I Au Au I I Au Au I I Au Au I I Au Au I I Au Au I I Au Au I I Au Au I I Au Au I I Au Au I I Au Au I I Au Au I I Au Au I I Au Au I I Au Au I I Au Au I I Au Au I I Au Au I Ni Si Ni Ni Si Ni Ni Si Ni Ni Si Ni Ni Si Ni Ni Si Ni Ni Si Ni Ni Si Ni Ni Si Ni Ni Si Ni Ni Si Ni Ni Si Ni Ni Si Ni Ni Si Ni Ni Si Ni Ni Si Ni Ni Si Ni Ni Si Ni Ni Si Ni Ni Si Ni Ni Si Ni Ni Si Ni Ni Si Ni Ni Si Ni Ni Si Ni Ni Si Ni Ni Si Ni Ni Si Ni Ni Si Ni Ni Si Ni Ni Si Ni Ni Si Ni Ni Si Ni Ni Si Ni Ni Si Ni Ni Si Ni Ni Si Ni Ni Si Ni Ni Si Ni Ni Si Ni Ni Si Ni Ni Si Ni Ni Si Ni Ni Si Ni Ni Si Ni Ni Si Ni Ni Si Ni Ni Si Ni", "substrate_atoms": 72, "positions_from_the_learned_potential_A": [[-8.56, 10.7, 7.2], [-7.49, 9.63, 9.36], [-5.34, 11.77, 9.36], [-6.42, 8.56, 11.52], [-8.56, 10.69, 14.23], [-5.35, 9.62, 16.38], [-7.49, 11.76, 16.38], [-6.42, 8.56, 18.52], [-8.68, 10.81, 20.98], [-7.68, 9.78, 23.16], [-5.6, 11.88, 23.2], [-6.53, 8.68, 25.23], [-8.56, 14.98, 7.2], [-7.49, 13.9, 9.36], [-9.62, 11.77, 9.36], [-6.42, 12.83, 11.52], [-8.56, 14.97, 14.23], [-5.35, 13.9, 16.38], [-11.76, 11.76, 16.38], [-6.42, 12.83, 18.52], [-8.64, 15.05, 21.06], [-7.56, 13.99, 23.23], [-9.74, 11.89, 23.17], [-6.36, 13.19, 25.44], [-4.28, 6.42, 7.2], [-3.21, 5.35, 9.36], [-1.07, 7.49, 9.36], [-2.14, 4.28, 11.52], [-4.28, 6.42, 14.23], [-1.07, 5.35, 16.38], [-3.21, 7.49, 16.38], [-2.14, 4.28, 18.52], [-3.99, 6.17, 21.41], [-2.95, 5.13, 23.68], [-0.86, 7.3, 23.81], [-2.09, 3.75, 25.92], [-4.28, 10.7, 7.2], [-3.21, 9.63, 9.36], [-5.34, 7.49, 9.36], [-2.14, 8.56, 11.52], [-4.28, 10.69, 14.23], [-1.07, 9.62, 16.38], [-3.21, 11.76, 16.38], [-2.14, 8.56, 18.52], [-4.12, 10.52, 21.53], [-2.8, 9.21, 23.45], [-5.08, 7.14, 23.6], [-2.35, 8.09, 26.08], [0.0, 2.14, 7.2], [1.07, 1.07, 9.36], [-9.62, 16.04, 9.36], [-10.69, 12.83, 11.52], [0.0, 2.14, 14.23], [-9.62, 13.9, 16.38], [1.07, 3.21, 16.38], [-10.69, 12.83, 18.52], [0.01, 2.18, 21.23], [-11.73, 13.92, 23.38], [-9.58, 16.05, 23.34], [-10.59, 12.86, 25.54], [0.0, 6.42, 7.2], [1.07, 5.35, 9.36], [-1.07, 3.21, 9.36], [2.14, 4.28, 11.52], [0.0, 6.42, 14.23], [-1.07, 1.07, 16.38], [-3.21, 3.21, 16.38], [2.14, 4.28, 18.52], [0.15, 6.34, 21.5], [1.28, 5.24, 23.64], [-0.9, 3.16, 23.55], [2.43, 3.97, 25.78], [-10.2, 12.71, 40.8], [2.76, 5.43, 40.36], [0.78, 1.45, 39.99], [-9.02, 16.59, 39.16], [-11.09, 12.6, 38.76], [1.97, 5.33, 38.07], [0.18, 1.4, 37.51], [3.55, 3.69, 36.87], [-10.85, 12.67, 36.5], [2.59, 5.35, 35.64], [1.03, 1.51, 35.28], [-8.43, 16.63, 34.64], [-10.21, 12.7, 34.01], [2.81, 5.43, 33.37], [0.81, 1.45, 33.03], [-9.03, 16.59, 32.14], [-11.01, 12.62, 31.8], [2.08, 5.3, 31.1], [0.29, 1.39, 30.64], [-9.12, 16.54, 29.79], [-10.8, 12.64, 29.48], [2.81, 5.42, 28.59], [0.98, 1.5, 28.41], [-8.29, 16.66, 27.53], [1.92, 3.44, 40.8], [-2.23, 4.72, 40.36], [0.07, 5.01, 39.99], [-1.18, 3.04, 39.16], [1.03, 3.34, 38.76], [-3.02, 4.62, 38.07], [-0.53, 4.97, 37.51], [-1.44, 2.97, 36.87], [1.27, 3.4, 36.5], [-2.4, 4.64, 35.64], [0.31, 5.08, 35.28], [-0.59, 3.08, 34.64], [1.91, 3.43, 34.01], [-2.18, 4.72, 33.37], [0.1, 5.01, 33.01], [-1.24, 3.07, 32.08], [1.09, 3.36, 31.79], [-3.04, 4.68, 31.08], [-0.48, 5.14, 30.56], [-1.0, 3.03, 29.76], [1.41, 3.46, 29.49], [-1.89, 4.73, 28.51], [0.42, 5.27, 28.39], [-0.16, 3.23, 27.56], [-3.78, 6.29, 40.8], [-3.66, 11.85, 40.36], [-5.64, 7.87, 39.99], [-2.61, 10.17, 39.16], [-4.67, 6.19, 38.76], [-4.44, 11.75, 38.07], [-6.23, 7.82, 37.51], [-2.86, 10.1, 36.87], [-4.43, 6.25, 36.5], [-3.82, 11.77, 35.64], [-5.39, 7.93, 35.28], [-2.02, 10.21, 34.64], [-3.8, 6.29, 34.01], [-3.61, 11.85, 33.37], [-5.63, 7.86, 33.05], [-2.66, 10.16, 32.14], [-4.65, 6.17, 31.92], [-4.54, 11.7, 31.16], [-6.43, 7.86, 30.71], [-2.98, 10.05, 29.87], [-4.7, 6.4, 29.73], [-3.99, 11.69, 28.69], [-5.89, 7.74, 28.4], [-1.75, 9.75, 27.95], [1.21, 7.01, 40.8], [-2.94, 8.29, 40.36], [-0.65, 8.58, 39.99], [-1.9, 6.61, 39.16], [0.32, 6.9, 38.76], [-3.73, 8.18, 38.07], [-1.24, 8.53, 37.51], [-2.15, 6.54, 36.87], [0.56, 6.96, 36.5], [-3.11, 8.2, 35.64], [-0.4, 8.64, 35.28], [-1.3, 6.64, 34.64], [1.19, 7.0, 34.01], [-2.89, 8.29, 33.37], [-0.62, 8.54, 33.02], [-1.93, 6.62, 32.13], [0.42, 6.92, 31.79], [-3.81, 8.21, 31.18], [-1.28, 8.48, 30.52], [-2.42, 6.56, 29.87], [1.06, 7.01, 29.57], [-3.51, 8.17, 28.62], [-4.09, 4.59, 28.71], [-1.08, 7.11, 28.18], [-4.49, 9.86, 40.8], [-8.65, 11.14, 40.36], [-6.35, 11.43, 39.99], [-7.6, 9.46, 39.16], [-5.38, 9.75, 38.76], [-9.43, 11.03, 38.07], [-6.95, 11.38, 37.51], [-7.85, 9.39, 36.87], [-5.14, 9.82, 36.5], [-8.81, 11.06, 35.64], [-6.1, 11.5, 35.28], [-7.01, 9.5, 34.64], [-4.51, 9.85, 34.01], [-8.6, 11.14, 33.37], [-6.35, 11.43, 33.04], [-7.75, 9.46, 32.14], [-5.46, 9.74, 31.81], [-9.47, 11.03, 31.11], [-7.0, 11.36, 30.64], [-7.92, 9.38, 29.81], [-5.28, 9.72, 29.5], [-8.93, 11.04, 28.63], [-6.36, 11.38, 28.38], [-7.13, 9.44, 27.66], [-5.21, 13.42, 40.8], [-9.36, 14.7, 40.36], [-7.06, 15.0, 39.99], [-8.31, 13.02, 39.16], [-6.1, 13.32, 38.76], [-10.15, 14.6, 38.07], [-7.66, 14.95, 37.51], [-8.57, 12.95, 36.87], [-5.85, 13.38, 36.5], [-9.53, 14.62, 35.64], [-6.82, 15.06, 35.28], [-7.72, 13.06, 34.64], [-5.22, 13.42, 34.01], [-9.31, 14.7, 33.37], [-7.04, 14.99, 33.03], [-8.38, 13.02, 32.13], [-6.08, 13.32, 31.8], [-10.12, 14.62, 31.1], [-7.64, 14.93, 30.63], [-8.52, 12.94, 29.8], [-5.9, 13.31, 29.48], [-9.48, 14.64, 28.64], [-7.03, 14.98, 28.38], [-7.74, 12.99, 27.61]], "relaxed_positions_A": [[-8.56, 10.7, 7.2], [-7.49, 9.63, 9.36], [-5.34, 11.77, 9.36], [-6.42, 8.56, 11.52], [-8.56, 10.69, 14.23], [-5.35, 9.62, 16.38], [-7.49, 11.76, 16.38], [-6.42, 8.56, 18.52], [-8.7, 10.8, 20.96], [-7.7, 9.78, 23.14], [-5.62, 11.86, 23.2], [-6.61, 8.67, 25.21], [-8.56, 14.98, 7.2], [-7.49, 13.9, 9.36], [-9.62, 11.77, 9.36], [-6.42, 12.83, 11.52], [-8.56, 14.97, 14.23], [-5.35, 13.9, 16.38], [-11.76, 11.76, 16.38], [-6.42, 12.83, 18.52], [-8.65, 15.05, 21.05], [-7.56, 13.96, 23.2], [-9.75, 11.88, 23.16], [-6.39, 13.17, 25.42], [-4.28, 6.42, 7.2], [-3.21, 5.35, 9.36], [-1.07, 7.49, 9.36], [-2.14, 4.28, 11.52], [-4.28, 6.42, 14.23], [-1.07, 5.35, 16.38], [-3.21, 7.49, 16.38], [-2.14, 4.28, 18.52], [-3.96, 6.16, 21.47], [-2.92, 5.17, 23.76], [-0.89, 7.35, 23.84], [-2.09, 3.69, 25.9], [-4.28, 10.7, 7.2], [-3.21, 9.63, 9.36], [-5.34, 7.49, 9.36], [-2.14, 8.56, 11.52], [-4.28, 10.69, 14.23], [-1.07, 9.62, 16.38], [-3.21, 11.76, 16.38], [-2.14, 8.56, 18.52], [-4.12, 10.53, 21.54], [-2.79, 9.25, 23.47], [-5.07, 7.16, 23.65], [-2.41, 8.11, 26.12], [0.0, 2.14, 7.2], [1.07, 1.07, 9.36], [-9.62, 16.04, 9.36], [-10.69, 12.83, 11.52], [0.0, 2.14, 14.23], [-9.62, 13.9, 16.38], [1.07, 3.21, 16.38], [-10.69, 12.83, 18.52], [0.01, 2.17, 21.23], [-11.73, 13.88, 23.36], [-9.58, 16.03, 23.34], [-10.6, 12.81, 25.53], [0.0, 6.42, 7.2], [1.07, 5.35, 9.36], [-1.07, 3.21, 9.36], [2.14, 4.28, 11.52], [0.0, 6.42, 14.23], [-1.07, 1.07, 16.38], [-3.21, 3.21, 16.38], [2.14, 4.28, 18.52], [0.15, 6.33, 21.56], [1.29, 5.21, 23.67], [-0.9, 3.12, 23.56], [2.4, 3.88, 25.78], [-10.17, 12.72, 40.82], [2.78, 5.44, 40.37], [0.8, 1.46, 40.0], [-9.0, 16.59, 39.17], [-11.06, 12.61, 38.77], [2.0, 5.34, 38.09], [0.21, 1.41, 37.52], [3.58, 3.69, 36.88], [-10.82, 12.68, 36.51], [2.62, 5.36, 35.65], [1.05, 1.52, 35.29], [-8.41, 16.63, 34.65], [-10.19, 12.71, 34.02], [2.83, 5.44, 33.38], [0.84, 1.46, 33.04], [-9.02, 16.59, 32.14], [-11.03, 12.62, 31.79], [2.07, 5.29, 31.14], [0.29, 1.38, 30.61], [-9.16, 16.54, 29.81], [-10.8, 12.64, 29.48], [2.81, 5.44, 28.61], [1.01, 1.51, 28.38], [-8.32, 16.66, 27.58], [1.95, 3.45, 40.82], [-2.21, 4.73, 40.37], [0.09, 5.02, 40.0], [-1.16, 3.05, 39.17], [1.06, 3.34, 38.77], [-2.99, 4.62, 38.09], [-0.5, 4.98, 37.52], [-1.41, 2.98, 36.88], [1.3, 3.41, 36.51], [-2.37, 4.65, 35.65], [0.34, 5.09, 35.29], [-0.57, 3.09, 34.65], [1.93, 3.44, 34.02], [-2.16, 4.73, 33.38], [0.12, 5.01, 33.02], [-1.26, 3.07, 32.09], [1.04, 3.36, 31.77], [-3.04, 4.69, 31.12], [-0.46, 5.14, 30.54], [-1.02, 3.03, 29.77], [1.39, 3.48, 29.48], [-1.86, 4.72, 28.51], [0.44, 5.28, 28.35], [-0.16, 3.23, 27.54], [-3.76, 6.3, 40.82], [-3.63, 11.86, 40.37], [-5.61, 7.87, 40.0], [-2.58, 10.18, 39.17], [-4.65, 6.2, 38.77], [-4.42, 11.75, 38.09], [-6.21, 7.83, 37.52], [-2.84, 10.11, 36.88], [-4.4, 6.26, 36.51], [-3.8, 11.78, 35.65], [-5.37, 7.94, 35.29], [-1.99, 10.22, 34.65], [-3.77, 6.29, 34.02], [-3.58, 11.86, 33.38], [-5.61, 7.87, 33.06], [-2.66, 10.16, 32.14], [-4.66, 6.17, 31.92], [-4.54, 11.7, 31.2], [-6.41, 7.86, 30.68], [-2.97, 10.05, 29.87], [-4.68, 6.4, 29.74], [-3.97, 11.71, 28.71], [-5.83, 7.74, 28.37], [-1.73, 9.75, 27.96], [1.23, 7.01, 40.82], [-2.92, 8.29, 40.37], [-0.62, 8.59, 40.0], [-1.87, 6.61, 39.17], [0.34, 6.91, 38.77], [-3.7, 8.19, 38.09], [-1.22, 8.54, 37.52], [-2.13, 6.54, 36.88], [0.59, 6.97, 36.51], [-3.09, 8.21, 35.65], [-0.38, 8.65, 35.29], [-1.28, 6.65, 34.65], [1.22, 7.01, 34.02], [-2.87, 8.29, 33.38], [-0.6, 8.54, 33.03], [-1.92, 6.62, 32.13], [0.41, 6.92, 31.79], [-3.81, 8.21, 31.21], [-1.27, 8.47, 30.5], [-2.4, 6.53, 29.86], [1.04, 7.01, 29.58], [-3.49, 8.18, 28.66], [-4.06, 4.6, 28.67], [-1.08, 7.1, 28.17], [-4.47, 9.87, 40.82], [-8.62, 11.15, 40.37], [-6.33, 11.44, 40.0], [-7.57, 9.46, 39.17], [-5.36, 9.76, 38.77], [-9.41, 11.04, 38.09], [-6.92, 11.39, 37.52], [-7.83, 9.4, 36.88], [-5.12, 9.82, 36.51], [-8.79, 11.06, 35.65], [-6.08, 11.5, 35.29], [-6.98, 9.5, 34.65], [-4.49, 9.86, 34.02], [-8.57, 11.15, 33.38], [-6.32, 11.43, 33.05], [-7.73, 9.46, 32.14], [-5.46, 9.74, 31.81], [-9.47, 11.02, 31.15], [-7.0, 11.36, 30.62], [-7.93, 9.37, 29.84], [-5.27, 9.73, 29.5], [-8.91, 11.04, 28.66], [-6.31, 11.4, 28.36], [-7.11, 9.44, 27.69], [-5.18, 13.43, 40.82], [-9.34, 14.71, 40.37], [-7.04, 15.0, 40.0], [-8.29, 13.03, 39.17], [-6.07, 13.33, 38.77], [-10.12, 14.61, 38.09], [-7.63, 14.96, 37.52], [-8.54, 12.96, 36.88], [-5.83, 13.39, 36.51], [-9.5, 14.63, 35.65], [-6.79, 15.07, 35.29], [-7.7, 13.07, 34.65], [-5.2, 13.42, 34.02], [-9.29, 14.71, 33.38], [-7.02, 14.99, 33.04], [-8.38, 13.02, 32.13], [-6.1, 13.31, 31.79], [-10.13, 14.63, 31.15], [-7.65, 14.94, 30.6], [-8.54, 12.94, 29.81], [-5.9, 13.32, 29.48], [-9.49, 14.65, 28.66], [-6.99, 14.99, 28.35], [-7.74, 13.0, 27.63]], "largest_force_eV_per_A": 0.02}, "run_times": ["structure search with the learned potential PET-MAD and D3 (216 atoms): 419 s on 16 vCPUs (AMD EPYC).", "r²SCAN+rVV10 potentials and edges of a bulk crystal in our DFT code (8 atoms): 5 s on 16 vCPUs (AMD EPYC).", "HSE06 band edges of a bulk crystal in our DFT code (8 atoms): 18 s on 16 vCPUs (AMD EPYC).", "r²SCAN+rVV10 relaxation of a slab in our DFT code, 7 runs (72 to 216 atoms): 200 to 2,823 s each on 16 vCPUs (AMD EPYC, Intel Xeon).", "r²SCAN+rVV10 single point of a slab in our DFT code, 3 runs (216 atoms): 413 to 608 s each on 60 vCPUs (AMD EPYC, Intel Xeon).", "r²SCAN+rVV10 single point of a slab in our DFT code, 4 runs (72 to 144 atoms): 111 to 286 s each on 16 vCPUs (AMD EPYC)."]}